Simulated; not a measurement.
{"formula": "Sr4Rh2TiO9", "space_group": "P321", "property": "Bader charges", "method": {"name": "r²SCAN, with Bader's analysis of the density", "program": "our DFT code", "known_error": "In our tests on over 100 crystals, our DFT code's and VASP's mean charges of an element differed by 0.01 e in the median, and by about 0.3 e at most, in perchlorates, where our DFT code's match a calculation with all the electrons."}, "notes": ["Sites are numbered by element in the order of the structure's list, and are given only where an element's atoms differ by 0.05 e or more.", "A Bader charge is not an oxidation state: in a salt it's usually smaller, and in an alloy it also counts how the atoms share the space.", "Our own script averages the atoms' charges, and gives any maximum of the density on a bond between two like atoms of a non-metal or metalloid to those atoms.", "The remaining notes are on the crystal's structure and ground state.", "In our tests on compounds of Rh, Ir, Pd, Pt or Au with oxygen or a halogen, the gap in r²SCAN was typically 30 to 50% narrower than HSE06's, which may itself be too wide."], "values": {"mean_charges_e": {"Sr": 1.61, "Rh": 1.22, "Ti": 2.2, "O": -1.23}, "charges_of_unlike_sites_e": {"O1": -1.19, "O2": -1.25, "O3": -1.23, "O4": -1.26, "O5": -1.21}, "mean_basin_volumes_Å3": {"Sr": 16.2, "Rh": 11.6, "Ti": 7.7, "O": 13.2}}, "structure": {"cell": {"a": 9.613, "c": 8.057}, "sites": [["Sr", "3e", 0.3699, 0, 0], ["Sr", "3f", 0.323, 0, 0.5], ["Sr", "6g", 0.0337, 0.7011, 0.7548], ["Rh", "2c", 0, 0, 0.33], ["Rh", "2d", "1/3", "2/3", 0.5603], ["Rh", "2d", "1/3", "2/3", 0.9007], ["Ti", "1a", 0, 0, 0], ["Ti", "2d", "1/3", "2/3", 0.2351], ["O", "3f", 0.8406, 0, 0.5], ["O", "6g", 0.0054, 0.1601, 0.1631], ["O", "6g", 0.1595, 0.5145, 0.7318], ["O", "6g", 0.1829, 0.6831, 0.0654], ["O", "6g", 0.1959, 0.6975, 0.3931]], "relaxed_in": "r²SCAN", "starting_structure": "a guess, made by putting other elements into another crystal's structure, and relaxing or resizing it with learned potentials"}, "ground_state": {"method": "r²SCAN", "program": "our DFT code", "energy_above_hull_meV_per_atom": 0, "magnetic_order": "none"}, "run_times": {"this_property": ["Our DFT code, r²SCAN single point with Bader charges (48 atoms, 80 k-points): 42 s on 16 vCPUs (AMD EPYC)."]}}